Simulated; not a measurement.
{"series": "Thermal ALD from Ru(C6H6)(chd) and O2 and then H2", "what_changes": "the film or its face", "about": "These values are gathered from the members' own records, and the series may have further members that aren't given here. A pair of members is compared in the methods that have both. The methods disagree on it if two put it in opposite orders, each by more than any stated margin, and it's otherwise too close to tell if one is within that margin. Signs are counted likewise. A percentage is null where the mean size is within the margin. Agreement between methods doesn't show that they're right.", "quantities": [{"quantity": "the lowest temperature at which the film grows, limited or not, in K", "methods_and_checks": ["Our own mean-field simulations of thermal ALD on one face of the film, every 25 °C from 50 to 650 °C, with rate constants from plane-wave DFT: rev-vdW-DF2's structures and vibrations, and each functional's single points. Doses are 10 Pa of the precursor for 2 s and 100 Pa of each co-reactant for 10 s. optB88-vdW is close kin to rev-vdW-DF2, and RPBE has no dispersion, which can give a molecule a false barrier to landing. The model has only the film's own surface and buries free carbon only where a quantity says so, so it can miss the decomposition that ends a real window. It assumes that by-products never return, so that an uphill cycle can run, that a dose of Si or B limits itself, and that just one layer of a compound film can react in a cycle, and mixes freely. It also assumes that H and a co-reactant's own species don't crowd the precursor's, though in DFT's layers they do. Many windows rest on that, so a note gives rev-vdW-DF2's value with shared crowding where it differs. Each cycle has its own list of steps, whose choice can change a carbon-bearing precursor's growth hundreds of times, and decide whether there is any. A full layer can jam, since a step's products need their whole size in it, which can give a false lack of growth. Growth can be very sensitive to those sizes: making one residue 7% smaller cut one cycle's a hundredfold, and giving fragments that differ only in H their own sizes, in place of one, moved some onsets by over 200 K, in several functionals alike. Growth counts as the film's where it's near its composition, the precursor doesn't go on depositing with its residues, and no one foreign solid stays favoured, with over one atom a nm² of its foreign elements on the face, through all the doses (in unlimited growth, the precursor's) of the last cycle, or of most of the last ones where they swing. One usually is after some dose, so a real film may be impure. Growth doesn't count as self-limited where a longer dose of the precursor, or of a co-reactant with Al or Zn, was found to raise the deposit steeply, to several layers. All four functionals put every checked deposition from a halide, a carbonyl or RuO4 too far uphill, by about half of its enthalpy's mean size, so a lack of growth, or etching, may be false even where they agree. This model missed our pass mark against published processes (70% of each outcome right, and temperatures within 50 K, better than guessing their median and 75% in order). So did an earlier version, whose cases guided its changes. It ran at its own doses, on flat faces, and is fitted to no case, but wasn't built blind to any. Growth counted, self-limited or not, at any temperature that the paper tried, unless one foreign solid stayed favoured. The figures are rev-vdW-DF2's. Its new cases are too few for a pass. Of 6 processes that grew the metal, it grew it in 3, but all of those are just old cases with one more dose. In 6 that grew an oxide or a nitride, it grew no metal, but nothing else either. For 7 precursors, its temperatures of decomposition were a mean 219 K from the published ones (42% of the absolute temperature; +162 K with its sign), or 120 K (23%; +40 K) if their carbon can become graphite, against 85 K for guessing their median. Many of the published ones are only upper bounds, and one is disputed. On the old cases, which are no test of the changes, it grew the metal in 19 of the 24 that did (RPBE in 4, and rev-vdW-DF2 in 2 if every adsorbate crowds every other), and wrongly in 3 of the 11 that didn't. It was off by 78 K (16%; +58 K) in 18 lowest reported temperatures of growth, against 47 K for guessing, and by 267 K (50%; +255 K) in 8 of decomposition, or 126 K (24%; +37 K) with graphite, against 86 K. Temperatures outside 50 to 650 °C count as those ends, and without graphite 9 of the 15 precursors didn't decompose below 650 °C. Most of the processes that grew the metal burn the ligands of Ru, Rh or Ir, and none confirms the model's growth from a chloride, or of a silicide or an aluminide. The model also missed our pass mark on published processes for Co, Cu, Ni, Pt, W and four nitrides, with no silicide or aluminide among them. They were listed beforehand, but the model was then changed after runs on closely related cycles, and a few weren't calculated. In rev-vdW-DF2 it grew the metal in 13 of 15 that did (7 if every adsorbate crowds every other, and 4 in RPBE), though two of those were only a Cu precursor's own decomposition. The count stayed at 13 until more of nitrogen's steps were added, which made it 14, but that came after these results had been seen, so the gain is no test. It grew the metal in just 2 of 12 more that had been set aside as poorer tests. It grew a conducting nitride in 2 of 10 that did, and only from 450 °C. Of 28 that gave an oxide, another nitride or nothing, it wrongly grew the conductor in 11 (4 with that crowding), and nothing in 14. With O₂ or O₃ as the only co-reactant, all 12 processes of Co, Cu, Ni and W really gave oxides, but it gave the metal in 7. It was off by a mean 122 K (23% of the absolute temperature; +89 K with its sign) in 11 lowest reported temperatures of growth, most of all on the nitrides, against 79 K for guessing their median. In 11 temperatures of decomposition, many only bounds and none on Cu or Ni, it was off by 264 K (51%; +264 K), or 135 K (26%; +84 K) with graphite, against 66 K. Those figures count as 650 °C the 2 that didn't grow below that, and the 7 that didn't decompose (1 with graphite)."], "members": [{"member": "Ru(0001)", "note": "None up to 923 K in RPBE. With shared crowding, 748 K. The cycles already deposit from 473 K in r²SCAN+rVV10 (solid C), and only the favouring of that solid keeps this from counting. How much of it would form wasn't calculated. At 300 °C rev-vdW-DF2 favours solid C after Ru(C6H6)(chd), by 0.56 eV an atom; and RuO2 after O2, by 0.68 eV an atom. The model keeps such atoms on top, for another dose to remove, so a real film may be less pure, or that solid. Its outcome depends on steps whose tops weren't found. The precursor's carbon has no sink in the model's main runs, so any that stays shuts the face, and limits the growth by assumption. A lack of deposition by the precursor alone, or a window's upper end, is therefore no sign that it's stable. In the other limit, if its carbon can also become graphite with no barrier, which may be too easy, the precursor alone first goes on depositing at 50 °C in rev-vdW-DF2. Only bare C atoms and chains become graphite, so any other fragments can jam the face, and delay that by over 100 K. RuO2 leaves as fast as its vapour pressure in the model allows at 500 °C in RPBE. That rate is an upper bound, and the pressure can be several powers of ten off, so any etching, onset or end of growth there is unsure. Growth counts as self-limited at 275 to 650 °C in r²SCAN+rVV10, though it's unlimited at a lower temperature. Only thresholds tell the two apart, so it may still rise in step with the dose. Up to 400 °C the film is etched as RuO4 in only some functionals (350 to 400 °C in RPBE), so that may be their error.", "rev-vdW-DF2": 448.0, "r²SCAN+rVV10": 548.0, "optB88-vdW": 448.0}, {"member": "Ru(10-11)", "note": "None up to 923 K in RPBE. With shared crowding, 748 K. The cycles already deposit from 373 K in r²SCAN+rVV10 (solid C), and only the favouring of that solid keeps this from counting. How much of it would form wasn't calculated. At 300 °C rev-vdW-DF2 favours solid C after Ru(C6H6)(chd), by 0.55 eV an atom; and RuO2 after O2, by 0.68 eV an atom. The model keeps such atoms on top, for another dose to remove, so a real film may be less pure, or that solid. The precursor's carbon has no sink in the model's main runs, so any that stays shuts the face, and limits the growth by assumption. A lack of deposition by the precursor alone, or a window's upper end, is therefore no sign that it's stable. In the other limit, if its carbon can also become graphite with no barrier, which may be too easy, the precursor alone first goes on depositing at 325 °C in rev-vdW-DF2. Only bare C atoms and chains become graphite, so any other fragments can jam the face, and delay that by over 100 K. RuO3 leaves as fast as its vapour pressure in the model allows at 625 to 650 °C in r²SCAN+rVV10. That rate is an upper bound, and the pressure can be several powers of ten off, so any etching, onset or end of growth there is unsure. Growth counts as self-limited at 125 to 200 and 325 to 650 °C in r²SCAN+rVV10, though it's unlimited at a lower temperature. Only thresholds tell the two apart, so it may still rise in step with the dose. Up to 400 °C the film is etched as RuO4 in only some functionals (325 to 400 °C in RPBE), so that may be their error. Near or below the simulated amounts of O*, DFT's layers rebuild the face or react, so their saturation is unsure, and a real face may go on reacting.", "rev-vdW-DF2": 373.0, "r²SCAN+rVV10": 398.0, "optB88-vdW": 373.0}, {"member": "Ru(10-15)", "note": "Perhaps lower in optB88-vdW. With shared crowding, 748 K. At 275 °C rev-vdW-DF2 favours solid C after Ru(C6H6)(chd), by 0.55 eV an atom; and RuO2 after O2, by 0.70 eV an atom. The model keeps such atoms on top, for another dose to remove, so a real film may be less pure, or that solid. At 250 °C in RPBE the deposit rises in step with the precursor's dose, though the precursor alone deposits almost nothing. That run has only the shared steps, and may crowd the precursor's own O, N or Si differently, so either result may be false. In the model all sites are alike, and each fragment and top has the best place that was found, so on this face every site can act as the step's edge, and the terraces have no paths of their own. As the precursor lands, a ligand already lets go of much of its hold on the metal, so its binding includes that, and its first barriers aren't those of the whole molecule. Whether a search finds such a form is partly chance, and can make similar precursors' binding differ by over 2 eV. The precursor's carbon has no sink in the model's main runs, so any that stays shuts the face, and limits the growth by assumption. A lack of deposition by the precursor alone, or a window's upper end, is therefore no sign that it's stable. In the other limit, if its carbon can also become graphite with no barrier, which may be too easy, the precursor alone first goes on depositing at 300 °C in rev-vdW-DF2. Only bare C atoms and chains become graphite, so any other fragments can jam the face, and delay that by over 100 K. RuO2 or RuO3 leaves as fast as its vapour pressure in the model allows at 550 to 650 °C in rev-vdW-DF2; 600 to 650 °C in r²SCAN+rVV10; 525 to 650 °C in optB88-vdW; 400 to 575 °C in RPBE. That rate is an upper bound, and the pressure can be several powers of ten off, so any etching, onset or end of growth there is unsure. Growth counts as self-limited at 475 to 500 °C in rev-vdW-DF2; 500 to 550 °C in r²SCAN+rVV10; 275 to 300 and 400 to 500 °C in optB88-vdW, though it's unlimited at a lower temperature. Only thresholds tell the two apart, so it may still rise in step with the dose. At 250 °C in rev-vdW-DF2; 300 °C in r²SCAN+rVV10; 275 °C in optB88-vdW the cycles don't settle, but swing, and their mean is given. Such swings need the model's uniform layer, and may not be real. Up to 400 °C the film is etched as RuO4 in only some functionals (275 to 400 °C in RPBE), so that may be their error.", "rev-vdW-DF2": 523.0, "r²SCAN+rVV10": 573.0, "RPBE": 348.0}]}, {"quantity": "the lowest temperature at which the precursor by itself goes on depositing its metal, or a carbide, nitride, oxide or phosphide of it, in K", "methods_and_checks": ["Our own mean-field simulations of thermal ALD on one face of the film, every 25 °C from 50 to 650 °C, with rate constants from plane-wave DFT: rev-vdW-DF2's structures and vibrations, and each functional's single points. Doses are 10 Pa of the precursor for 2 s and 100 Pa of each co-reactant for 10 s. optB88-vdW is close kin to rev-vdW-DF2, and RPBE has no dispersion, which can give a molecule a false barrier to landing. The model has only the film's own surface and buries free carbon only where a quantity says so, so it can miss the decomposition that ends a real window. It assumes that by-products never return, so that an uphill cycle can run, that a dose of Si or B limits itself, and that just one layer of a compound film can react in a cycle, and mixes freely. It also assumes that H and a co-reactant's own species don't crowd the precursor's, though in DFT's layers they do. Many windows rest on that, so a note gives rev-vdW-DF2's value with shared crowding where it differs. Each cycle has its own list of steps, whose choice can change a carbon-bearing precursor's growth hundreds of times, and decide whether there is any. A full layer can jam, since a step's products need their whole size in it, which can give a false lack of growth. Growth can be very sensitive to those sizes: making one residue 7% smaller cut one cycle's a hundredfold, and giving fragments that differ only in H their own sizes, in place of one, moved some onsets by over 200 K, in several functionals alike. Growth counts as the film's where it's near its composition, the precursor doesn't go on depositing with its residues, and no one foreign solid stays favoured, with over one atom a nm² of its foreign elements on the face, through all the doses (in unlimited growth, the precursor's) of the last cycle, or of most of the last ones where they swing. One usually is after some dose, so a real film may be impure. Growth doesn't count as self-limited where a longer dose of the precursor, or of a co-reactant with Al or Zn, was found to raise the deposit steeply, to several layers. All four functionals put every checked deposition from a halide, a carbonyl or RuO4 too far uphill, by about half of its enthalpy's mean size, so a lack of growth, or etching, may be false even where they agree. This model missed our pass mark against published processes (70% of each outcome right, and temperatures within 50 K, better than guessing their median and 75% in order). So did an earlier version, whose cases guided its changes. It ran at its own doses, on flat faces, and is fitted to no case, but wasn't built blind to any. Growth counted, self-limited or not, at any temperature that the paper tried, unless one foreign solid stayed favoured. The figures are rev-vdW-DF2's. Its new cases are too few for a pass. Of 6 processes that grew the metal, it grew it in 3, but all of those are just old cases with one more dose. In 6 that grew an oxide or a nitride, it grew no metal, but nothing else either. For 7 precursors, its temperatures of decomposition were a mean 219 K from the published ones (42% of the absolute temperature; +162 K with its sign), or 120 K (23%; +40 K) if their carbon can become graphite, against 85 K for guessing their median. Many of the published ones are only upper bounds, and one is disputed. On the old cases, which are no test of the changes, it grew the metal in 19 of the 24 that did (RPBE in 4, and rev-vdW-DF2 in 2 if every adsorbate crowds every other), and wrongly in 3 of the 11 that didn't. It was off by 78 K (16%; +58 K) in 18 lowest reported temperatures of growth, against 47 K for guessing, and by 267 K (50%; +255 K) in 8 of decomposition, or 126 K (24%; +37 K) with graphite, against 86 K. Temperatures outside 50 to 650 °C count as those ends, and without graphite 9 of the 15 precursors didn't decompose below 650 °C. Most of the processes that grew the metal burn the ligands of Ru, Rh or Ir, and none confirms the model's growth from a chloride, or of a silicide or an aluminide. The model also missed our pass mark on published processes for Co, Cu, Ni, Pt, W and four nitrides, with no silicide or aluminide among them. They were listed beforehand, but the model was then changed after runs on closely related cycles, and a few weren't calculated. In rev-vdW-DF2 it grew the metal in 13 of 15 that did (7 if every adsorbate crowds every other, and 4 in RPBE), though two of those were only a Cu precursor's own decomposition. The count stayed at 13 until more of nitrogen's steps were added, which made it 14, but that came after these results had been seen, so the gain is no test. It grew the metal in just 2 of 12 more that had been set aside as poorer tests. It grew a conducting nitride in 2 of 10 that did, and only from 450 °C. Of 28 that gave an oxide, another nitride or nothing, it wrongly grew the conductor in 11 (4 with that crowding), and nothing in 14. With O₂ or O₃ as the only co-reactant, all 12 processes of Co, Cu, Ni and W really gave oxides, but it gave the metal in 7. It was off by a mean 122 K (23% of the absolute temperature; +89 K with its sign) in 11 lowest reported temperatures of growth, most of all on the nitrides, against 79 K for guessing their median. In 11 temperatures of decomposition, many only bounds and none on Cu or Ni, it was off by 264 K (51%; +264 K), or 135 K (26%; +84 K) with graphite, against 66 K. Those figures count as 650 °C the 2 that didn't grow below that, and the 7 that didn't decompose (1 with graphite)."], "members": [{"member": "Ru(0001)", "note": "No temperature can be given in RPBE. Perhaps lower in rev-vdW-DF2, r²SCAN+rVV10 and optB88-vdW. Its outcome depends on steps whose tops weren't found. The precursor's carbon has no sink in the model's main runs, so any that stays shuts the face, and limits the growth by assumption. A lack of deposition by the precursor alone, or a window's upper end, is therefore no sign that it's stable. In the other limit, if its carbon can also become graphite with no barrier, which may be too easy, the precursor alone first goes on depositing at 50 °C in rev-vdW-DF2. Only bare C atoms and chains become graphite, so any other fragments can jam the face, and delay that by over 100 K."}, {"member": "Ru(10-11)", "note": "No temperature can be given in rev-vdW-DF2, optB88-vdW and RPBE. The precursor's carbon has no sink in the model's main runs, so any that stays shuts the face, and limits the growth by assumption. A lack of deposition by the precursor alone, or a window's upper end, is therefore no sign that it's stable. In the other limit, if its carbon can also become graphite with no barrier, which may be too easy, the precursor alone first goes on depositing at 325 °C in rev-vdW-DF2. Only bare C atoms and chains become graphite, so any other fragments can jam the face, and delay that by over 100 K.", "r²SCAN+rVV10": 348.0}, {"member": "Ru(10-15)", "note": "No temperature can be given in rev-vdW-DF2, r²SCAN+rVV10, optB88-vdW and RPBE. At 250 °C in RPBE the deposit rises in step with the precursor's dose, though the precursor alone deposits almost nothing. That run has only the shared steps, and may crowd the precursor's own O, N or Si differently, so either result may be false. In the model all sites are alike, and each fragment and top has the best place that was found, so on this face every site can act as the step's edge, and the terraces have no paths of their own. As the precursor lands, a ligand already lets go of much of its hold on the metal, so its binding includes that, and its first barriers aren't those of the whole molecule. Whether a search finds such a form is partly chance, and can make similar precursors' binding differ by over 2 eV. The precursor's carbon has no sink in the model's main runs, so any that stays shuts the face, and limits the growth by assumption. A lack of deposition by the precursor alone, or a window's upper end, is therefore no sign that it's stable. In the other limit, if its carbon can also become graphite with no barrier, which may be too easy, the precursor alone first goes on depositing at 300 °C in rev-vdW-DF2. Only bare C atoms and chains become graphite, so any other fragments can jam the face, and delay that by over 100 K."}]}, {"quantity": "the lowest temperature at which one dose of the precursor by itself leaves a C atom a nm² in broken ligands, in K", "methods_and_checks": ["Our own mean-field simulations of thermal ALD on one face of the film, every 25 °C from 50 to 650 °C, with rate constants from plane-wave DFT: rev-vdW-DF2's structures and vibrations, and each functional's single points. Doses are 10 Pa of the precursor for 2 s and 100 Pa of each co-reactant for 10 s. optB88-vdW is close kin to rev-vdW-DF2, and RPBE has no dispersion, which can give a molecule a false barrier to landing. The model has only the film's own surface and buries free carbon only where a quantity says so, so it can miss the decomposition that ends a real window. It assumes that by-products never return, so that an uphill cycle can run, that a dose of Si or B limits itself, and that just one layer of a compound film can react in a cycle, and mixes freely. It also assumes that H and a co-reactant's own species don't crowd the precursor's, though in DFT's layers they do. Many windows rest on that, so a note gives rev-vdW-DF2's value with shared crowding where it differs. Each cycle has its own list of steps, whose choice can change a carbon-bearing precursor's growth hundreds of times, and decide whether there is any. A full layer can jam, since a step's products need their whole size in it, which can give a false lack of growth. Growth can be very sensitive to those sizes: making one residue 7% smaller cut one cycle's a hundredfold, and giving fragments that differ only in H their own sizes, in place of one, moved some onsets by over 200 K, in several functionals alike. Growth counts as the film's where it's near its composition, the precursor doesn't go on depositing with its residues, and no one foreign solid stays favoured, with over one atom a nm² of its foreign elements on the face, through all the doses (in unlimited growth, the precursor's) of the last cycle, or of most of the last ones where they swing. One usually is after some dose, so a real film may be impure. Growth doesn't count as self-limited where a longer dose of the precursor, or of a co-reactant with Al or Zn, was found to raise the deposit steeply, to several layers. All four functionals put every checked deposition from a halide, a carbonyl or RuO4 too far uphill, by about half of its enthalpy's mean size, so a lack of growth, or etching, may be false even where they agree. This model missed our pass mark against published processes (70% of each outcome right, and temperatures within 50 K, better than guessing their median and 75% in order). So did an earlier version, whose cases guided its changes. It ran at its own doses, on flat faces, and is fitted to no case, but wasn't built blind to any. Growth counted, self-limited or not, at any temperature that the paper tried, unless one foreign solid stayed favoured. The figures are rev-vdW-DF2's. Its new cases are too few for a pass. Of 6 processes that grew the metal, it grew it in 3, but all of those are just old cases with one more dose. In 6 that grew an oxide or a nitride, it grew no metal, but nothing else either. For 7 precursors, its temperatures of decomposition were a mean 219 K from the published ones (42% of the absolute temperature; +162 K with its sign), or 120 K (23%; +40 K) if their carbon can become graphite, against 85 K for guessing their median. Many of the published ones are only upper bounds, and one is disputed. On the old cases, which are no test of the changes, it grew the metal in 19 of the 24 that did (RPBE in 4, and rev-vdW-DF2 in 2 if every adsorbate crowds every other), and wrongly in 3 of the 11 that didn't. It was off by 78 K (16%; +58 K) in 18 lowest reported temperatures of growth, against 47 K for guessing, and by 267 K (50%; +255 K) in 8 of decomposition, or 126 K (24%; +37 K) with graphite, against 86 K. Temperatures outside 50 to 650 °C count as those ends, and without graphite 9 of the 15 precursors didn't decompose below 650 °C. Most of the processes that grew the metal burn the ligands of Ru, Rh or Ir, and none confirms the model's growth from a chloride, or of a silicide or an aluminide. The model also missed our pass mark on published processes for Co, Cu, Ni, Pt, W and four nitrides, with no silicide or aluminide among them. They were listed beforehand, but the model was then changed after runs on closely related cycles, and a few weren't calculated. In rev-vdW-DF2 it grew the metal in 13 of 15 that did (7 if every adsorbate crowds every other, and 4 in RPBE), though two of those were only a Cu precursor's own decomposition. The count stayed at 13 until more of nitrogen's steps were added, which made it 14, but that came after these results had been seen, so the gain is no test. It grew the metal in just 2 of 12 more that had been set aside as poorer tests. It grew a conducting nitride in 2 of 10 that did, and only from 450 °C. Of 28 that gave an oxide, another nitride or nothing, it wrongly grew the conductor in 11 (4 with that crowding), and nothing in 14. With O₂ or O₃ as the only co-reactant, all 12 processes of Co, Cu, Ni and W really gave oxides, but it gave the metal in 7. It was off by a mean 122 K (23% of the absolute temperature; +89 K with its sign) in 11 lowest reported temperatures of growth, most of all on the nitrides, against 79 K for guessing their median. In 11 temperatures of decomposition, many only bounds and none on Cu or Ni, it was off by 264 K (51%; +264 K), or 135 K (26%; +84 K) with graphite, against 66 K. Those figures count as 650 °C the 2 that didn't grow below that, and the 7 that didn't decompose (1 with graphite)."], "members": [{"member": "Ru(0001)", "note": "None up to 923 K in RPBE. Perhaps lower in rev-vdW-DF2, r²SCAN+rVV10 and optB88-vdW. Its outcome depends on steps whose tops weren't found. The precursor's carbon has no sink in the model's main runs, so any that stays shuts the face, and limits the growth by assumption. A lack of deposition by the precursor alone, or a window's upper end, is therefore no sign that it's stable. In the other limit, if its carbon can also become graphite with no barrier, which may be too easy, the precursor alone first goes on depositing at 50 °C in rev-vdW-DF2. Only bare C atoms and chains become graphite, so any other fragments can jam the face, and delay that by over 100 K."}, {"member": "Ru(10-11)", "note": "None up to 923 K in RPBE. Perhaps lower in rev-vdW-DF2, r²SCAN+rVV10 and optB88-vdW. The precursor's carbon has no sink in the model's main runs, so any that stays shuts the face, and limits the growth by assumption. A lack of deposition by the precursor alone, or a window's upper end, is therefore no sign that it's stable. In the other limit, if its carbon can also become graphite with no barrier, which may be too easy, the precursor alone first goes on depositing at 325 °C in rev-vdW-DF2. Only bare C atoms and chains become graphite, so any other fragments can jam the face, and delay that by over 100 K."}, {"member": "Ru(10-15)", "note": "Perhaps lower in rev-vdW-DF2, r²SCAN+rVV10 and optB88-vdW. At 250 °C in RPBE the deposit rises in step with the precursor's dose, though the precursor alone deposits almost nothing. That run has only the shared steps, and may crowd the precursor's own O, N or Si differently, so either result may be false. In the model all sites are alike, and each fragment and top has the best place that was found, so on this face every site can act as the step's edge, and the terraces have no paths of their own. As the precursor lands, a ligand already lets go of much of its hold on the metal, so its binding includes that, and its first barriers aren't those of the whole molecule. Whether a search finds such a form is partly chance, and can make similar precursors' binding differ by over 2 eV. The precursor's carbon has no sink in the model's main runs, so any that stays shuts the face, and limits the growth by assumption. A lack of deposition by the precursor alone, or a window's upper end, is therefore no sign that it's stable. In the other limit, if its carbon can also become graphite with no barrier, which may be too easy, the precursor alone first goes on depositing at 300 °C in rev-vdW-DF2. Only bare C atoms and chains become graphite, so any other fragments can jam the face, and delay that by over 100 K.", "RPBE": 373.0}]}, {"quantity": "the lowest temperature at which the precursor by itself goes on depositing if its carbon can also become graphite with no barrier, in K", "methods_and_checks": ["Our own mean-field simulations of thermal ALD on one face of the film, every 25 °C from 50 to 650 °C, with rate constants from plane-wave DFT: rev-vdW-DF2's structures and vibrations, and each functional's single points. Doses are 10 Pa of the precursor for 2 s and 100 Pa of each co-reactant for 10 s. optB88-vdW is close kin to rev-vdW-DF2, and RPBE has no dispersion, which can give a molecule a false barrier to landing. The model has only the film's own surface and buries free carbon only where a quantity says so, so it can miss the decomposition that ends a real window. It assumes that by-products never return, so that an uphill cycle can run, that a dose of Si or B limits itself, and that just one layer of a compound film can react in a cycle, and mixes freely. It also assumes that H and a co-reactant's own species don't crowd the precursor's, though in DFT's layers they do. Many windows rest on that, so a note gives rev-vdW-DF2's value with shared crowding where it differs. Each cycle has its own list of steps, whose choice can change a carbon-bearing precursor's growth hundreds of times, and decide whether there is any. A full layer can jam, since a step's products need their whole size in it, which can give a false lack of growth. Growth can be very sensitive to those sizes: making one residue 7% smaller cut one cycle's a hundredfold, and giving fragments that differ only in H their own sizes, in place of one, moved some onsets by over 200 K, in several functionals alike. Growth counts as the film's where it's near its composition, the precursor doesn't go on depositing with its residues, and no one foreign solid stays favoured, with over one atom a nm² of its foreign elements on the face, through all the doses (in unlimited growth, the precursor's) of the last cycle, or of most of the last ones where they swing. One usually is after some dose, so a real film may be impure. Growth doesn't count as self-limited where a longer dose of the precursor, or of a co-reactant with Al or Zn, was found to raise the deposit steeply, to several layers. All four functionals put every checked deposition from a halide, a carbonyl or RuO4 too far uphill, by about half of its enthalpy's mean size, so a lack of growth, or etching, may be false even where they agree. This model missed our pass mark against published processes (70% of each outcome right, and temperatures within 50 K, better than guessing their median and 75% in order). So did an earlier version, whose cases guided its changes. It ran at its own doses, on flat faces, and is fitted to no case, but wasn't built blind to any. Growth counted, self-limited or not, at any temperature that the paper tried, unless one foreign solid stayed favoured. The figures are rev-vdW-DF2's. Its new cases are too few for a pass. Of 6 processes that grew the metal, it grew it in 3, but all of those are just old cases with one more dose. In 6 that grew an oxide or a nitride, it grew no metal, but nothing else either. For 7 precursors, its temperatures of decomposition were a mean 219 K from the published ones (42% of the absolute temperature; +162 K with its sign), or 120 K (23%; +40 K) if their carbon can become graphite, against 85 K for guessing their median. Many of the published ones are only upper bounds, and one is disputed. On the old cases, which are no test of the changes, it grew the metal in 19 of the 24 that did (RPBE in 4, and rev-vdW-DF2 in 2 if every adsorbate crowds every other), and wrongly in 3 of the 11 that didn't. It was off by 78 K (16%; +58 K) in 18 lowest reported temperatures of growth, against 47 K for guessing, and by 267 K (50%; +255 K) in 8 of decomposition, or 126 K (24%; +37 K) with graphite, against 86 K. Temperatures outside 50 to 650 °C count as those ends, and without graphite 9 of the 15 precursors didn't decompose below 650 °C. Most of the processes that grew the metal burn the ligands of Ru, Rh or Ir, and none confirms the model's growth from a chloride, or of a silicide or an aluminide. The model also missed our pass mark on published processes for Co, Cu, Ni, Pt, W and four nitrides, with no silicide or aluminide among them. They were listed beforehand, but the model was then changed after runs on closely related cycles, and a few weren't calculated. In rev-vdW-DF2 it grew the metal in 13 of 15 that did (7 if every adsorbate crowds every other, and 4 in RPBE), though two of those were only a Cu precursor's own decomposition. The count stayed at 13 until more of nitrogen's steps were added, which made it 14, but that came after these results had been seen, so the gain is no test. It grew the metal in just 2 of 12 more that had been set aside as poorer tests. It grew a conducting nitride in 2 of 10 that did, and only from 450 °C. Of 28 that gave an oxide, another nitride or nothing, it wrongly grew the conductor in 11 (4 with that crowding), and nothing in 14. With O₂ or O₃ as the only co-reactant, all 12 processes of Co, Cu, Ni and W really gave oxides, but it gave the metal in 7. It was off by a mean 122 K (23% of the absolute temperature; +89 K with its sign) in 11 lowest reported temperatures of growth, most of all on the nitrides, against 79 K for guessing their median. In 11 temperatures of decomposition, many only bounds and none on Cu or Ni, it was off by 264 K (51%; +264 K), or 135 K (26%; +84 K) with graphite, against 66 K. Those figures count as 650 °C the 2 that didn't grow below that, and the 7 that didn't decompose (1 with graphite)."], "members": [{"member": "Ru(0001)", "note": "No temperature can be given in RPBE. Perhaps lower in rev-vdW-DF2, r²SCAN+rVV10 and optB88-vdW. Its outcome depends on steps whose tops weren't found. The precursor's carbon has no sink in the model's main runs, so any that stays shuts the face, and limits the growth by assumption. A lack of deposition by the precursor alone, or a window's upper end, is therefore no sign that it's stable. In the other limit, if its carbon can also become graphite with no barrier, which may be too easy, the precursor alone first goes on depositing at 50 °C in rev-vdW-DF2. Only bare C atoms and chains become graphite, so any other fragments can jam the face, and delay that by over 100 K."}, {"member": "Ru(10-11)", "note": "No temperature can be given in RPBE. The precursor's carbon has no sink in the model's main runs, so any that stays shuts the face, and limits the growth by assumption. A lack of deposition by the precursor alone, or a window's upper end, is therefore no sign that it's stable. In the other limit, if its carbon can also become graphite with no barrier, which may be too easy, the precursor alone first goes on depositing at 325 °C in rev-vdW-DF2. Only bare C atoms and chains become graphite, so any other fragments can jam the face, and delay that by over 100 K.", "rev-vdW-DF2": 598.0, "r²SCAN+rVV10": 348.0, "optB88-vdW": 573.0}, {"member": "Ru(10-15)", "note": "At 250 °C in RPBE the deposit rises in step with the precursor's dose, though the precursor alone deposits almost nothing. That run has only the shared steps, and may crowd the precursor's own O, N or Si differently, so either result may be false. In the model all sites are alike, and each fragment and top has the best place that was found, so on this face every site can act as the step's edge, and the terraces have no paths of their own. As the precursor lands, a ligand already lets go of much of its hold on the metal, so its binding includes that, and its first barriers aren't those of the whole molecule. Whether a search finds such a form is partly chance, and can make similar precursors' binding differ by over 2 eV. The precursor's carbon has no sink in the model's main runs, so any that stays shuts the face, and limits the growth by assumption. A lack of deposition by the precursor alone, or a window's upper end, is therefore no sign that it's stable. In the other limit, if its carbon can also become graphite with no barrier, which may be too easy, the precursor alone first goes on depositing at 300 °C in rev-vdW-DF2. Only bare C atoms and chains become graphite, so any other fragments can jam the face, and delay that by over 100 K.", "rev-vdW-DF2": 573.0, "r²SCAN+rVV10": 623.0, "optB88-vdW": 573.0, "RPBE": 498.0}]}, {"quantity": "the width of the film's window of self-limited growth up to 400 °C, in K (25 for each temperature in it)", "methods_and_checks": ["Our own mean-field simulations of thermal ALD on one face of the film, every 25 °C from 50 to 650 °C, with rate constants from plane-wave DFT: rev-vdW-DF2's structures and vibrations, and each functional's single points. Doses are 10 Pa of the precursor for 2 s and 100 Pa of each co-reactant for 10 s. optB88-vdW is close kin to rev-vdW-DF2, and RPBE has no dispersion, which can give a molecule a false barrier to landing. The model has only the film's own surface and buries free carbon only where a quantity says so, so it can miss the decomposition that ends a real window. It assumes that by-products never return, so that an uphill cycle can run, that a dose of Si or B limits itself, and that just one layer of a compound film can react in a cycle, and mixes freely. It also assumes that H and a co-reactant's own species don't crowd the precursor's, though in DFT's layers they do. Many windows rest on that, so a note gives rev-vdW-DF2's value with shared crowding where it differs. Each cycle has its own list of steps, whose choice can change a carbon-bearing precursor's growth hundreds of times, and decide whether there is any. A full layer can jam, since a step's products need their whole size in it, which can give a false lack of growth. Growth can be very sensitive to those sizes: making one residue 7% smaller cut one cycle's a hundredfold, and giving fragments that differ only in H their own sizes, in place of one, moved some onsets by over 200 K, in several functionals alike. Growth counts as the film's where it's near its composition, the precursor doesn't go on depositing with its residues, and no one foreign solid stays favoured, with over one atom a nm² of its foreign elements on the face, through all the doses (in unlimited growth, the precursor's) of the last cycle, or of most of the last ones where they swing. One usually is after some dose, so a real film may be impure. Growth doesn't count as self-limited where a longer dose of the precursor, or of a co-reactant with Al or Zn, was found to raise the deposit steeply, to several layers. All four functionals put every checked deposition from a halide, a carbonyl or RuO4 too far uphill, by about half of its enthalpy's mean size, so a lack of growth, or etching, may be false even where they agree. This model missed our pass mark against published processes (70% of each outcome right, and temperatures within 50 K, better than guessing their median and 75% in order). So did an earlier version, whose cases guided its changes. It ran at its own doses, on flat faces, and is fitted to no case, but wasn't built blind to any. Growth counted, self-limited or not, at any temperature that the paper tried, unless one foreign solid stayed favoured. The figures are rev-vdW-DF2's. Its new cases are too few for a pass. Of 6 processes that grew the metal, it grew it in 3, but all of those are just old cases with one more dose. In 6 that grew an oxide or a nitride, it grew no metal, but nothing else either. For 7 precursors, its temperatures of decomposition were a mean 219 K from the published ones (42% of the absolute temperature; +162 K with its sign), or 120 K (23%; +40 K) if their carbon can become graphite, against 85 K for guessing their median. Many of the published ones are only upper bounds, and one is disputed. On the old cases, which are no test of the changes, it grew the metal in 19 of the 24 that did (RPBE in 4, and rev-vdW-DF2 in 2 if every adsorbate crowds every other), and wrongly in 3 of the 11 that didn't. It was off by 78 K (16%; +58 K) in 18 lowest reported temperatures of growth, against 47 K for guessing, and by 267 K (50%; +255 K) in 8 of decomposition, or 126 K (24%; +37 K) with graphite, against 86 K. Temperatures outside 50 to 650 °C count as those ends, and without graphite 9 of the 15 precursors didn't decompose below 650 °C. Most of the processes that grew the metal burn the ligands of Ru, Rh or Ir, and none confirms the model's growth from a chloride, or of a silicide or an aluminide. The model also missed our pass mark on published processes for Co, Cu, Ni, Pt, W and four nitrides, with no silicide or aluminide among them. They were listed beforehand, but the model was then changed after runs on closely related cycles, and a few weren't calculated. In rev-vdW-DF2 it grew the metal in 13 of 15 that did (7 if every adsorbate crowds every other, and 4 in RPBE), though two of those were only a Cu precursor's own decomposition. The count stayed at 13 until more of nitrogen's steps were added, which made it 14, but that came after these results had been seen, so the gain is no test. It grew the metal in just 2 of 12 more that had been set aside as poorer tests. It grew a conducting nitride in 2 of 10 that did, and only from 450 °C. Of 28 that gave an oxide, another nitride or nothing, it wrongly grew the conductor in 11 (4 with that crowding), and nothing in 14. With O₂ or O₃ as the only co-reactant, all 12 processes of Co, Cu, Ni and W really gave oxides, but it gave the metal in 7. It was off by a mean 122 K (23% of the absolute temperature; +89 K with its sign) in 11 lowest reported temperatures of growth, most of all on the nitrides, against 79 K for guessing their median. In 11 temperatures of decomposition, many only bounds and none on Cu or Ni, it was off by 264 K (51%; +264 K), or 135 K (26%; +84 K) with graphite, against 66 K. Those figures count as 650 °C the 2 that didn't grow below that, and the 7 that didn't decompose (1 with graphite)."], "members": [{"member": "Ru(0001)", "note": "With shared crowding, 0 K. The precursor's own deposition leaves 75 K of rev-vdW-DF2's window if its carbon can also become graphite with no barrier. At 300 °C rev-vdW-DF2 favours solid C after Ru(C6H6)(chd), by 0.56 eV an atom; and RuO2 after O2, by 0.68 eV an atom. The model keeps such atoms on top, for another dose to remove, so a real film may be less pure, or that solid. Its outcome depends on steps whose tops weren't found. The precursor's carbon has no sink in the model's main runs, so any that stays shuts the face, and limits the growth by assumption. A lack of deposition by the precursor alone, or a window's upper end, is therefore no sign that it's stable. In the other limit, if its carbon can also become graphite with no barrier, which may be too easy, the precursor alone first goes on depositing at 50 °C in rev-vdW-DF2. Only bare C atoms and chains become graphite, so any other fragments can jam the face, and delay that by over 100 K. RuO2 leaves as fast as its vapour pressure in the model allows at 500 °C in RPBE. That rate is an upper bound, and the pressure can be several powers of ten off, so any etching, onset or end of growth there is unsure. Growth counts as self-limited at 275 to 650 °C in r²SCAN+rVV10, though it's unlimited at a lower temperature. Only thresholds tell the two apart, so it may still rise in step with the dose. Up to 400 °C the film is etched as RuO4 in only some functionals (350 to 400 °C in RPBE), so that may be their error.", "rev-vdW-DF2": 250.0, "r²SCAN+rVV10": 150.0, "optB88-vdW": 250.0, "RPBE": 0.0}, {"member": "Ru(10-11)", "note": "With shared crowding, 0 K. The precursor's own deposition leaves 125 K of rev-vdW-DF2's window if its carbon can also become graphite with no barrier. At 300 °C rev-vdW-DF2 favours solid C after Ru(C6H6)(chd), by 0.55 eV an atom; and RuO2 after O2, by 0.68 eV an atom. The model keeps such atoms on top, for another dose to remove, so a real film may be less pure, or that solid. The precursor's carbon has no sink in the model's main runs, so any that stays shuts the face, and limits the growth by assumption. A lack of deposition by the precursor alone, or a window's upper end, is therefore no sign that it's stable. In the other limit, if its carbon can also become graphite with no barrier, which may be too easy, the precursor alone first goes on depositing at 325 °C in rev-vdW-DF2. Only bare C atoms and chains become graphite, so any other fragments can jam the face, and delay that by over 100 K. RuO3 leaves as fast as its vapour pressure in the model allows at 625 to 650 °C in r²SCAN+rVV10. That rate is an upper bound, and the pressure can be several powers of ten off, so any etching, onset or end of growth there is unsure. Growth counts as self-limited at 125 to 200 and 325 to 650 °C in r²SCAN+rVV10, though it's unlimited at a lower temperature. Only thresholds tell the two apart, so it may still rise in step with the dose. Up to 400 °C the film is etched as RuO4 in only some functionals (325 to 400 °C in RPBE), so that may be their error. Near or below the simulated amounts of O*, DFT's layers rebuild the face or react, so their saturation is unsure, and a real face may go on reacting.", "rev-vdW-DF2": 225.0, "r²SCAN+rVV10": 200.0, "optB88-vdW": 275.0, "RPBE": 0.0}, {"member": "Ru(10-15)", "note": "With shared crowding, 0 K. At 275 °C rev-vdW-DF2 favours solid C after Ru(C6H6)(chd), by 0.55 eV an atom; and RuO2 after O2, by 0.70 eV an atom. The model keeps such atoms on top, for another dose to remove, so a real film may be less pure, or that solid. At 250 °C in RPBE the deposit rises in step with the precursor's dose, though the precursor alone deposits almost nothing. That run has only the shared steps, and may crowd the precursor's own O, N or Si differently, so either result may be false. In the model all sites are alike, and each fragment and top has the best place that was found, so on this face every site can act as the step's edge, and the terraces have no paths of their own. As the precursor lands, a ligand already lets go of much of its hold on the metal, so its binding includes that, and its first barriers aren't those of the whole molecule. Whether a search finds such a form is partly chance, and can make similar precursors' binding differ by over 2 eV. The precursor's carbon has no sink in the model's main runs, so any that stays shuts the face, and limits the growth by assumption. A lack of deposition by the precursor alone, or a window's upper end, is therefore no sign that it's stable. In the other limit, if its carbon can also become graphite with no barrier, which may be too easy, the precursor alone first goes on depositing at 300 °C in rev-vdW-DF2. Only bare C atoms and chains become graphite, so any other fragments can jam the face, and delay that by over 100 K. RuO2 or RuO3 leaves as fast as its vapour pressure in the model allows at 550 to 650 °C in rev-vdW-DF2; 600 to 650 °C in r²SCAN+rVV10; 525 to 650 °C in optB88-vdW; 400 to 575 °C in RPBE. That rate is an upper bound, and the pressure can be several powers of ten off, so any etching, onset or end of growth there is unsure. Growth counts as self-limited at 475 to 500 °C in rev-vdW-DF2; 500 to 550 °C in r²SCAN+rVV10; 275 to 300 and 400 to 500 °C in optB88-vdW, though it's unlimited at a lower temperature. Only thresholds tell the two apart, so it may still rise in step with the dose. At 250 °C in rev-vdW-DF2; 300 °C in r²SCAN+rVV10; 275 °C in optB88-vdW the cycles don't settle, but swing, and their mean is given. Such swings need the model's uniform layer, and may not be real. Up to 400 °C the film is etched as RuO4 in only some functionals (275 to 400 °C in RPBE), so that may be their error.", "rev-vdW-DF2": 75.0, "r²SCAN+rVV10": 75.0, "optB88-vdW": 75.0, "RPBE": 175.0}], "agreement": {"margin": 25.0, "all methods but RPBE": {"on_each_member's_sign": {"agree": 3, "disagree": 0}, "on_each_pair's_order": {"agree": 2, "disagree": 0, "too_close_to_tell": 1}}, "all methods": {"on_each_member's_sign": {"agree": 1, "disagree": 0, "too_close_to_tell": 2}, "on_each_pair's_order": {"agree": 0, "disagree": 2, "too_close_to_tell": 1}}, "r²SCAN+rVV10 against rev-vdW-DF2": {"on_each_member's_sign": {"agree": 3, "disagree": 0}, "on_each_pair's_order": {"agree": 2, "disagree": 0, "too_close_to_tell": 1}, "mean_difference": -41.7, "mean_absolute_difference_as_percent_of_the_mean_size": 22.7, "mean_absolute_difference_in_changes_between_members_as_percent_of_their_mean_size": 57.1}, "optB88-vdW against rev-vdW-DF2": {"on_each_member's_sign": {"agree": 3, "disagree": 0}, "on_each_pair's_order": {"agree": 2, "disagree": 0, "too_close_to_tell": 1}, "mean_difference": 16.7, "mean_absolute_difference_as_percent_of_the_mean_size": 9.1, "mean_absolute_difference_in_changes_between_members_as_percent_of_their_mean_size": 28.6}, "RPBE against rev-vdW-DF2": {"on_each_member's_sign": {"agree": 1, "disagree": 0, "too_close_to_tell": 2}, "on_each_pair's_order": {"agree": 0, "disagree": 2, "too_close_to_tell": 1}, "mean_difference": -125.0, "mean_absolute_difference_as_percent_of_the_mean_size": 104.5, "mean_absolute_difference_in_changes_between_members_as_percent_of_their_mean_size": 200.0}}}]}